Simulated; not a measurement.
{"formula": "Mg5Au2In4", "space_group": "Pbam", "property": "Bader charges", "method": {"name": "r²SCAN, with Bader's analysis of the density", "program": "our DFT code", "known_error": "In our tests on over 100 crystals, our DFT code's and VASP's mean charges of an element differed by 0.01 e in the median, and by about 0.3 e at most, in perchlorates, where our DFT code's match a calculation with all the electrons."}, "notes": ["Sites are numbered by element in the order of the structure's list, and are given only where an element's atoms differ by 0.05 e or more.", "A Bader charge is not an oxidation state: in a salt it's usually smaller, and in an alloy it also counts how the atoms share the space.", "Our own script averages the atoms' charges, and gives any maximum of the density on a bond between two like atoms of a non-metal or metalloid to those atoms.", "Electrons between the atoms, as in an electride, count as an atom's unless the density has a maximum there.", "The values leave out spin–orbit coupling."], "structure": {"cell": {"a": 7.613, "b": 17.37, "c": 3.51}, "sites": [["Mg", "2a", 0, 0, 0], ["Mg", "4g", 0.1294, 0.419, 0], ["Mg", "4g", 0.2519, 0.2208, 0], ["Au", "4h", 0.0372, 0.3044, 0.5], ["In", "4h", 0.0707, 0.8536, 0.5], ["In", "4h", 0.1997, 0.5633, 0.5]], "relaxed_in": "r²SCAN", "starting_structure": "a guess, made by putting other elements into another crystal's structure, and relaxing or resizing it with learned potentials"}, "values": {"mean_charges_e": {"Mg": 1.54, "Au": -2.01, "In": -0.92}, "charges_of_unlike_sites_e": {"Mg1": 1.47, "Mg2": 1.54, "Mg3": 1.58, "In1": -0.74, "In2": -1.1}, "mean_basin_volumes_Å3": {"Mg": 6.9, "Au": 32.9, "In": 32.9}}, "ground_state": {"method": "r²SCAN", "program": "our DFT code", "energy_above_hull_meV_per_atom": 3, "magnetic_order": "none"}, "run_times": {"this_property": ["Our DFT code, r²SCAN single point with Bader charges (22 atoms, 200 k-points): 37 s on 16 vCPUs (Intel Xeon)."]}}